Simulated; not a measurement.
{"series": "Reactions of WCl6 in the gas: exchange at W–Cl", "what_changes": "the other molecule", "about": "These values are gathered from the members' own records, and the series may have further members that aren't given here. A pair of members is compared in the methods that have both. The methods disagree on it if two put it in opposite orders, each by more than any stated margin, and it's otherwise too close to tell if one is within that margin. Signs are counted likewise. A percentage is null where the mean size is within the margin. Agreement between methods doesn't show that they're right.", "quantities": [{"quantity": "the reaction's enthalpy at 298 K, in kJ/mol", "methods_and_checks": ["Single points in def2-TZVPD in PySCF, on ωB97X-D3(BJ) structures (or in a few cases ωB97X-V's) that the learned potential OrbMol-v2 proposed, with harmonic thermal terms. Each is one reaction of free molecules in the gas, which was listed by rule, and the pair may react faster in another way. Against measurements on small molecules, ωB97M-V missed three of our five marks. Its reaction enthalpies are off by 7 kJ/mol on average (8%) in 27 cases with no transition metal, which passed, and by 20 (24%) in 14 with one, which missed. Its 16 rates of abstraction are off threefold on average, which passed. Its 12 other rates are off twentyfold, and their changes between like cases by 106%, which missed. The worst are its only two of transition metals: Ti(NMe2)4 with NH3 is ten million times too slow, for no known reason, and Fe(CO)4 with H2, which changes spin, 20,000 times too fast. Its 20 activation energies are off by 7 kJ/mol (42%), which missed. In that order CCSD(T), which lacks that Ti case, is off by 6%, 16%, elevenfold, eightfold and 21%. Four more cases have no calculated rate. Nearly all the rates are of silanes and germanes, and none is of Mo, W, Ru, Rh or Ir, nor of an exchange between centres, a silylation, an addition to an oxo or a transfer of O."], "members": [{"member": "WCl6 + (CH3)2NNH2 → W(CH3N(CH3)NH)Cl5 + HCl", "ωB97M-V": -76.4, "PW6B95-D3(BJ)": -59.7, "PBE0-D3(BJ)": -57.6, "r²SCAN-D4": -46.8}, {"member": "WCl6 + (CH3)3CNH2 → W((CH3)3CNH)Cl5 + HCl", "ωB97M-V": -18.8, "PW6B95-D3(BJ)": -9.7, "PBE0-D3(BJ)": -9.1, "r²SCAN-D4": -0.2}, {"member": "WCl6 + Al(C2H5)3 → W(C2H5)Cl5 + Al(C2H5)2Cl", "ωB97M-V": -90.2, "PW6B95-D3(BJ)": -77.6, "PBE0-D3(BJ)": -75.7, "r²SCAN-D4": -66.7}, {"member": "WCl6 + Al(CH3)3 → W(CH3)Cl5 + Al(CH3)2Cl", "ωB97M-V": -69.0, "PW6B95-D3(BJ)": -53.5, "PBE0-D3(BJ)": -52.9, "r²SCAN-D4": -43.4}, {"member": "WCl6 + Al(N(CH3)2)3 → W(N(CH3)2)Cl5 + Al(N(CH3)2)2Cl", "note": "Its own record has doubts.", "ωB97M-V": -123.9, "PW6B95-D3(BJ)": -117.7, "PBE0-D3(BJ)": -117.4, "r²SCAN-D4": -114.0}, {"member": "WCl6 + AlH(CH3)2 → WHCl5 + Al(CH3)2Cl", "ωB97M-V": -105.3, "PW6B95-D3(BJ)": -85.3, "PBE0-D3(BJ)": -88.3, "r²SCAN-D4": -73.1}, {"member": "WCl6 + AlH3 → WHCl5 + AlH2Cl", "note": "Its own record has doubts.", "ωB97M-V": -96.0, "PW6B95-D3(BJ)": -76.3, "PBE0-D3(BJ)": -78.8, "r²SCAN-D4": -64.1}, {"member": "WCl6 + AlI3 → WCl5I + AlClI2", "ωB97M-V": 3.7, "PW6B95-D3(BJ)": -3.2, "PBE0-D3(BJ)": 0.0, "r²SCAN-D4": 0.6}, {"member": "WCl6 + BH3 → WHCl5 + BH2Cl", "note": "Its own record has doubts.", "ωB97M-V": -31.7, "PW6B95-D3(BJ)": -14.6, "PBE0-D3(BJ)": -18.5, "r²SCAN-D4": -0.1}, {"member": "WCl6 + CH3C(O)OH → W(CH3C(O)O)Cl5 + HCl", "note": "Its own record has doubts.", "ωB97M-V": -3.3, "PW6B95-D3(BJ)": 6.0, "PBE0-D3(BJ)": 8.6, "r²SCAN-D4": 2.7}, {"member": "WCl6 + CH3CH(CH3)OH → W(CH3CH(CH3)O)Cl5 + HCl", "ωB97M-V": -74.9, "PW6B95-D3(BJ)": -63.2, "PBE0-D3(BJ)": -62.9, "r²SCAN-D4": -64.3}, {"member": "WCl6 + CH3CH2OH → W(CH3CH2O)Cl5 + HCl", "note": "Its own record has doubts.", "ωB97M-V": -71.4, "PW6B95-D3(BJ)": -59.6, "PBE0-D3(BJ)": -58.9, "r²SCAN-D4": -62.4}, {"member": "WCl6 + CH3OH → W(CH3O)Cl5 + HCl", "note": "Its own record has doubts.", "ωB97M-V": -68.1, "PW6B95-D3(BJ)": -56.0, "PBE0-D3(BJ)": -54.9, "r²SCAN-D4": -59.7}, {"member": "WCl6 + CH3SH → W(CH3S)Cl5 + HCl", "ωB97M-V": 1.9, "PW6B95-D3(BJ)": -1.3, "PBE0-D3(BJ)": -1.6, "r²SCAN-D4": 5.8}, {"member": "WCl6 + GeH4 → WHCl5 + GeH3Cl", "note": "Its own record has doubts.", "ωB97M-V": 1.6, "PW6B95-D3(BJ)": 20.6, "PBE0-D3(BJ)": 18.0, "r²SCAN-D4": 37.9}, {"member": "WCl6 + H2O2 → W(OOH)Cl5 + HCl", "ωB97M-V": -32.2, "PW6B95-D3(BJ)": -16.7, "PBE0-D3(BJ)": -12.7, "r²SCAN-D4": -26.4}, {"member": "WCl6 + HBr → WBrCl5 + HCl", "ωB97M-V": 2.9, "PW6B95-D3(BJ)": -1.5, "PBE0-D3(BJ)": -1.1, "r²SCAN-D4": 1.9}, {"member": "WCl6 + HCOOH → W(HCOO)Cl5 + HCl", "note": "Its own record has doubts.", "ωB97M-V": 5.8, "PW6B95-D3(BJ)": 13.7, "PBE0-D3(BJ)": 15.5, "r²SCAN-D4": 10.2}, {"member": "WCl6 + HI → WCl5I + HCl", "ωB97M-V": 15.8, "PW6B95-D3(BJ)": 4.8, "PBE0-D3(BJ)": 5.6, "r²SCAN-D4": 12.4}, {"member": "WCl6 + HN(CH3)2 → W(N(CH3)2)Cl5 + HCl", "ωB97M-V": -43.2, "PW6B95-D3(BJ)": -35.6, "PBE0-D3(BJ)": -33.7, "r²SCAN-D4": -31.5}, {"member": "WCl6 + N2H4 → W(NH2NH)Cl5 + HCl", "ωB97M-V": -69.2, "PW6B95-D3(BJ)": -50.5, "PBE0-D3(BJ)": -49.7, "r²SCAN-D4": -43.1}, {"member": "WCl6 + PH3 → W(PH2)Cl5 + HCl", "ωB97M-V": 50.7, "PW6B95-D3(BJ)": 52.9, "PBE0-D3(BJ)": 50.0, "r²SCAN-D4": 67.7}, {"member": "WCl6 + Si2H6 → WHCl5 + SiH3SiH2Cl", "note": "Its own record has doubts.", "ωB97M-V": -18.7, "PW6B95-D3(BJ)": 1.8, "PBE0-D3(BJ)": -1.3, "r²SCAN-D4": 17.4}, {"member": "WCl6 + SiH(CH3)3 → WHCl5 + SiCl(CH3)3", "note": "Its own record has doubts.", "ωB97M-V": -48.8, "PW6B95-D3(BJ)": -26.4, "PBE0-D3(BJ)": -30.8, "r²SCAN-D4": -13.2}, {"member": "WCl6 + SiH2Cl2 → WHCl5 + SiHCl3", "ωB97M-V": -27.7, "PW6B95-D3(BJ)": -6.4, "PBE0-D3(BJ)": -10.1, "r²SCAN-D4": 6.8}, {"member": "WCl6 + SiH2I2 → WCl5I + SiH2ClI", "ωB97M-V": 0.2, "PW6B95-D3(BJ)": -7.2, "PBE0-D3(BJ)": -3.6, "r²SCAN-D4": -1.7}, {"member": "WCl6 + SiH3N(CH3)2 → W(N(CH3)2)Cl5 + SiH3Cl", "note": "Its own record has doubts.", "ωB97M-V": -82.8, "PW6B95-D3(BJ)": -77.8, "PBE0-D3(BJ)": -75.7, "r²SCAN-D4": -73.8}, {"member": "WCl6 + Zn(C2H5)2 → W(C2H5)Cl5 + Zn(C2H5)Cl", "ωB97M-V": -77.6, "PW6B95-D3(BJ)": -65.4, "PBE0-D3(BJ)": -63.9, "r²SCAN-D4": -52.0}], "agreement": {"margin": 4.0, "all methods": {"on_each_member's_sign": {"agree": 18, "disagree": 2, "too_close_to_tell": 8}, "on_each_pair's_order": {"agree": 304, "disagree": 27, "too_close_to_tell": 47}}, "PW6B95-D3(BJ) against ωB97M-V": {"on_each_member's_sign": {"agree": 21, "disagree": 0, "too_close_to_tell": 7}, "on_each_pair's_order": {"agree": 329, "disagree": 9, "too_close_to_tell": 40}, "mean_difference": 10.0, "mean_absolute_difference_as_percent_of_the_mean_size": 26.5, "mean_absolute_difference_in_changes_between_members_as_percent_of_their_mean_size": 21.4}, "PBE0-D3(BJ) against ωB97M-V": {"on_each_member's_sign": {"agree": 21, "disagree": 0, "too_close_to_tell": 7}, "on_each_pair's_order": {"agree": 331, "disagree": 5, "too_close_to_tell": 42}, "mean_difference": 10.2, "mean_absolute_difference_as_percent_of_the_mean_size": 25.7, "mean_absolute_difference_in_changes_between_members_as_percent_of_their_mean_size": 18.6}, "r²SCAN-D4 against ωB97M-V": {"on_each_member's_sign": {"agree": 18, "disagree": 2, "too_close_to_tell": 8}, "on_each_pair's_order": {"agree": 307, "disagree": 22, "too_close_to_tell": 49}, "mean_difference": 16.9, "mean_absolute_difference_as_percent_of_the_mean_size": 37.5, "mean_absolute_difference_in_changes_between_members_as_percent_of_their_mean_size": 31.1}}}, {"quantity": "the enthalpy of the fastest path's highest saddle over the free reactants at 298 K, in kJ/mol", "methods_and_checks": ["Single points in def2-TZVPD in PySCF, on ωB97X-D3(BJ) structures (or in a few cases ωB97X-V's) that the learned potential OrbMol-v2 proposed, with harmonic thermal terms. Each is one reaction of free molecules in the gas, which was listed by rule, and the pair may react faster in another way. Against measurements on small molecules, ωB97M-V missed three of our five marks. Its reaction enthalpies are off by 7 kJ/mol on average (8%) in 27 cases with no transition metal, which passed, and by 20 (24%) in 14 with one, which missed. Its 16 rates of abstraction are off threefold on average, which passed. Its 12 other rates are off twentyfold, and their changes between like cases by 106%, which missed. The worst are its only two of transition metals: Ti(NMe2)4 with NH3 is ten million times too slow, for no known reason, and Fe(CO)4 with H2, which changes spin, 20,000 times too fast. Its 20 activation energies are off by 7 kJ/mol (42%), which missed. In that order CCSD(T), which lacks that Ti case, is off by 6%, 16%, elevenfold, eightfold and 21%. Four more cases have no calculated rate. Nearly all the rates are of silanes and germanes, and none is of Mo, W, Ru, Rh or Ir, nor of an exchange between centres, a silylation, an addition to an oxo or a transfer of O."], "members": [{"member": "WCl6 + (CH3)2NNH2 → W(CH3N(CH3)NH)Cl5 + HCl", "ωB97M-V": 52.1, "PW6B95-D3(BJ)": 55.6, "PBE0-D3(BJ)": 59.6, "r²SCAN-D4": 66.6}, {"member": "WCl6 + (CH3)3CNH2 → W((CH3)3CNH)Cl5 + HCl", "ωB97M-V": 81.1, "PW6B95-D3(BJ)": 83.9, "PBE0-D3(BJ)": 78.5, "r²SCAN-D4": 82.7}, {"member": "WCl6 + Al(C2H5)3 → W(C2H5)Cl5 + Al(C2H5)2Cl", "ωB97M-V": 53.4, "PW6B95-D3(BJ)": 38.6, "PBE0-D3(BJ)": 49.6, "r²SCAN-D4": 58.7}, {"member": "WCl6 + Al(CH3)3 → W(CH3)Cl5 + Al(CH3)2Cl", "ωB97M-V": 55.7, "PW6B95-D3(BJ)": 44.9, "PBE0-D3(BJ)": 55.0, "r²SCAN-D4": 64.4}, {"member": "WCl6 + Al(N(CH3)2)3 → W(N(CH3)2)Cl5 + Al(N(CH3)2)2Cl", "note": "Its own record has doubts.", "ωB97M-V": 8.9, "PW6B95-D3(BJ)": -9.7, "PBE0-D3(BJ)": -9.6, "r²SCAN-D4": -21.9}, {"member": "WCl6 + AlH(CH3)2 → WHCl5 + Al(CH3)2Cl", "ωB97M-V": 11.9, "PW6B95-D3(BJ)": 9.3, "PBE0-D3(BJ)": 11.2, "r²SCAN-D4": 17.2}, {"member": "WCl6 + AlH3 → WHCl5 + AlH2Cl", "note": "Its own record has doubts.", "ωB97M-V": 9.9, "PW6B95-D3(BJ)": 5.5, "PBE0-D3(BJ)": 8.2, "r²SCAN-D4": 13.9}, {"member": "WCl6 + AlI3 → WCl5I + AlClI2", "ωB97M-V": 11.1, "PW6B95-D3(BJ)": 2.1, "PBE0-D3(BJ)": 9.2, "r²SCAN-D4": 25.2}, {"member": "WCl6 + BH3 → WHCl5 + BH2Cl", "note": "Its own record has doubts.", "ωB97M-V": 17.6, "PW6B95-D3(BJ)": 12.6, "PBE0-D3(BJ)": 9.8, "r²SCAN-D4": 15.4}, {"member": "WCl6 + CH3C(O)OH → W(CH3C(O)O)Cl5 + HCl", "note": "Its own record has doubts.", "ωB97M-V": 67.4, "PW6B95-D3(BJ)": 78.1, "PBE0-D3(BJ)": 78.4, "r²SCAN-D4": 75.6}, {"member": "WCl6 + CH3CH(CH3)OH → W(CH3CH(CH3)O)Cl5 + HCl", "ωB97M-V": 54.4, "PW6B95-D3(BJ)": 63.2, "PBE0-D3(BJ)": 60.6, "r²SCAN-D4": 53.8}, {"member": "WCl6 + CH3CH2OH → W(CH3CH2O)Cl5 + HCl", "note": "Its own record has doubts.", "ωB97M-V": 56.2, "PW6B95-D3(BJ)": 65.9, "PBE0-D3(BJ)": 62.4, "r²SCAN-D4": 54.3}, {"member": "WCl6 + CH3OH → W(CH3O)Cl5 + HCl", "note": "Its own record has doubts.", "ωB97M-V": 59.5, "PW6B95-D3(BJ)": 68.5, "PBE0-D3(BJ)": 65.5, "r²SCAN-D4": 57.4}, {"member": "WCl6 + CH3SH → W(CH3S)Cl5 + HCl", "ωB97M-V": 80.5, "PW6B95-D3(BJ)": 77.6, "PBE0-D3(BJ)": 72.0, "r²SCAN-D4": 77.9}, {"member": "WCl6 + GeH4 → WHCl5 + GeH3Cl", "note": "Its own record has doubts.", "ωB97M-V": 90.5, "PW6B95-D3(BJ)": 94.6, "PBE0-D3(BJ)": 96.7, "r²SCAN-D4": 113.6}, {"member": "WCl6 + H2O2 → W(OOH)Cl5 + HCl", "ωB97M-V": 73.7, "PW6B95-D3(BJ)": 79.9, "PBE0-D3(BJ)": 77.5, "r²SCAN-D4": 63.3}, {"member": "WCl6 + HBr → WBrCl5 + HCl", "ωB97M-V": 110.5, "PW6B95-D3(BJ)": 109.5, "PBE0-D3(BJ)": 106.8, "r²SCAN-D4": 114.9}, {"member": "WCl6 + HCOOH → W(HCOO)Cl5 + HCl", "note": "Its own record has doubts.", "ωB97M-V": 79.9, "PW6B95-D3(BJ)": 89.5, "PBE0-D3(BJ)": 90.6, "r²SCAN-D4": 87.5}, {"member": "WCl6 + HI → WCl5I + HCl", "ωB97M-V": 124.3, "PW6B95-D3(BJ)": 117.7, "PBE0-D3(BJ)": 115.5, "r²SCAN-D4": 129.1}, {"member": "WCl6 + HN(CH3)2 → W(N(CH3)2)Cl5 + HCl", "ωB97M-V": 65.2, "PW6B95-D3(BJ)": 71.3, "PBE0-D3(BJ)": 65.1, "r²SCAN-D4": 65.8}, {"member": "WCl6 + N2H4 → W(NH2NH)Cl5 + HCl", "ωB97M-V": 44.3, "PW6B95-D3(BJ)": 47.6, "PBE0-D3(BJ)": 37.3, "r²SCAN-D4": 34.0}, {"member": "WCl6 + PH3 → W(PH2)Cl5 + HCl", "ωB97M-V": 114.4, "PW6B95-D3(BJ)": 118.3, "PBE0-D3(BJ)": 110.7, "r²SCAN-D4": 131.1}, {"member": "WCl6 + Si2H6 → WHCl5 + SiH3SiH2Cl", "note": "Its own record has doubts.", "ωB97M-V": 74.9, "PW6B95-D3(BJ)": 77.3, "PBE0-D3(BJ)": 79.9, "r²SCAN-D4": 98.9}, {"member": "WCl6 + SiH(CH3)3 → WHCl5 + SiCl(CH3)3", "note": "Its own record has doubts.", "ωB97M-V": 42.4, "PW6B95-D3(BJ)": 48.9, "PBE0-D3(BJ)": 49.9, "r²SCAN-D4": 67.5}, {"member": "WCl6 + SiH2Cl2 → WHCl5 + SiHCl3", "ωB97M-V": 83.2, "PW6B95-D3(BJ)": 82.7, "PBE0-D3(BJ)": 86.2, "r²SCAN-D4": 103.9}, {"member": "WCl6 + SiH2I2 → WCl5I + SiH2ClI", "ωB97M-V": 134.5, "PW6B95-D3(BJ)": 123.9, "PBE0-D3(BJ)": 132.0, "r²SCAN-D4": 153.9}, {"member": "WCl6 + SiH3N(CH3)2 → W(N(CH3)2)Cl5 + SiH3Cl", "note": "Its own record has doubts.", "ωB97M-V": 78.7, "PW6B95-D3(BJ)": 79.8, "PBE0-D3(BJ)": 92.7, "r²SCAN-D4": 104.8}, {"member": "WCl6 + Zn(C2H5)2 → W(C2H5)Cl5 + Zn(C2H5)Cl", "ωB97M-V": 61.0, "PW6B95-D3(BJ)": 44.8, "PBE0-D3(BJ)": 54.7, "r²SCAN-D4": 52.2}], "agreement": {"margin": 4.0, "all methods": {"on_each_member's_sign": {"agree": 26, "disagree": 1, "too_close_to_tell": 1}, "on_each_pair's_order": {"agree": 299, "disagree": 32, "too_close_to_tell": 47}}, "PW6B95-D3(BJ) against ωB97M-V": {"on_each_member's_sign": {"agree": 26, "disagree": 1, "too_close_to_tell": 1}, "on_each_pair's_order": {"agree": 323, "disagree": 6, "too_close_to_tell": 49}, "mean_difference": -0.546, "mean_absolute_difference_as_percent_of_the_mean_size": 10.6, "mean_absolute_difference_in_changes_between_members_as_percent_of_their_mean_size": 25.0}, "PBE0-D3(BJ) against ωB97M-V": {"on_each_member's_sign": {"agree": 27, "disagree": 1}, "on_each_pair's_order": {"agree": 325, "disagree": 7, "too_close_to_tell": 46}, "mean_difference": 0.314, "mean_absolute_difference_as_percent_of_the_mean_size": 9.2, "mean_absolute_difference_in_changes_between_members_as_percent_of_their_mean_size": 21.8}, "r²SCAN-D4 against ωB97M-V": {"on_each_member's_sign": {"agree": 27, "disagree": 1}, "on_each_pair's_order": {"agree": 312, "disagree": 16, "too_close_to_tell": 50}, "mean_difference": 5.87, "mean_absolute_difference_as_percent_of_the_mean_size": 16.9, "mean_absolute_difference_in_changes_between_members_as_percent_of_their_mean_size": 38.0}}}]}